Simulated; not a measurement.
{"series": "A monolayer of GeS, of SnS's type", "what_changes": "the density of added electrons", "about": "These values are gathered from the members' own records, and the series may have further members that aren't given here. A pair of members is compared in the methods that have both. The methods disagree on it if two put it in opposite orders, each by more than any stated margin, and it's otherwise too close to tell if one is within that margin. Signs are counted likewise. A percentage is null where the mean size is within the margin. Agreement between methods doesn't show that they're right.", "quantities": [{"quantity": "the energy of the top of the reversal over the polar form, in meV per cell", "methods_and_checks": ["Plane-wave PAW DFT in VASP, for free-standing layers with static nuclei, each in its method's own structure. Each layer's type of structure is assumed, and it may never have been made in that form. The top of the reversal is the highest point of the path by which every cell reverses at once, with the lattice held and with no field or carriers. The response to carriers wasn't checked against measurements in these layers. The atoms are held."], "members": [{"member": "−10×10¹³ electrons/cm²", "r²SCAN+rVV10": 560.32, "PBEsol": 73.51, "LDA": 69.76}, {"member": "−3×10¹³ electrons/cm²", "r²SCAN+rVV10": 585.56, "PBEsol": 85.36, "LDA": 71.05}, {"member": "−1×10¹³ electrons/cm²", "r²SCAN+rVV10": 593.34, "PBEsol": 89.53, "LDA": 72.25}, {"member": "0×10¹³ electrons/cm²", "r²SCAN+rVV10": 597.32, "PBEsol": 92.12, "LDA": 73.21}, {"member": "+1×10¹³ electrons/cm²", "r²SCAN+rVV10": 576.63, "PBEsol": 86.26, "LDA": 66.96}, {"member": "+3×10¹³ electrons/cm²", "r²SCAN+rVV10": 537.7, "PBEsol": 74.87, "LDA": 55.77}], "agreement": {"margin": 0.05, "all methods": {"on_each_member's_sign": {"agree": 6, "disagree": 0}, "on_each_pair's_order": {"agree": 12, "disagree": 3}}, "PBEsol against r²SCAN+rVV10": {"on_each_member's_sign": {"agree": 6, "disagree": 0}, "on_each_pair's_order": {"agree": 13, "disagree": 2}, "mean_difference": -492.0, "mean_absolute_difference_as_percent_of_the_mean_size": 85.5, "mean_absolute_difference_in_changes_between_members_as_percent_of_their_mean_size": 67.1}, "LDA against r²SCAN+rVV10": {"on_each_member's_sign": {"agree": 6, "disagree": 0}, "on_each_pair's_order": {"agree": 14, "disagree": 1}, "mean_difference": -507.0, "mean_absolute_difference_as_percent_of_the_mean_size": 88.1, "mean_absolute_difference_in_changes_between_members_as_percent_of_their_mean_size": 75.7}}}]}